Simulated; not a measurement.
{"material": "Fm-3m PbSe(100) on I-42m Cu₂CdGeTe₄(001)", "family": "junctions of semiconductors and insulators", "design": {"substrate": "Cu2CdGeTe4", "film": "PbSe", "fit": 1}, "method": "One abrupt interface between two stoichiometric slabs in vacuum, at 0 K, with the film strained to the substrate. Indices are on the axes of each space group's standard setting. Each crystal was relaxed beforehand in r²SCAN+rVV10 in VASP. The learned potential PET-MAD ranked its faces and endings, and with D3 chose the arrangement, and but for magnetic metals and some other magnets set the film's thinning and inner displacements and each slab's far face, which DFT holds as they are. r²SCAN+rVV10 in our DFT code (PAW, 480 eV, dipole correction) relaxed up to 6 Å on each side of the interface, and the same atoms of each slab alone, for up to three pairs of endings. The values are those of the pair with the highest work of separation less the cost of its two cuts, which is the potential's less what the bare slabs gain in DFT. Band edges are those of the unstrained bulk crystals in HSE06, plus any spin–orbit shift, lined up by the atoms' potentials in each slab's middle, and followed to the interface along any field there. The spin–orbit shifts of Cu₂CdGeTe₄ and PbSe are HSE06's own, on that build. They're how far the whole zone's edges move, against the mean potential, when the coupling is turned on.", "check_against_measurements": {"summary": "The valence offsets were compared with published measurements on 103 pairs, whatever face was measured, and the conduction offsets on 40, many of them derived from measured gaps. They were 0.91 and 0.93 eV off (root mean square). Half of the valence offsets were within 0.38 eV, but 19 missed by over 1 eV, and the worst by 3.9 eV. Sorted afterwards, those with a face that is said to be made neutral by a partly filled plane, or with a warning of a field, did no better than predicting no change, and those with a gap of over 6 eV were about 1.2 eV off. The work and the dipole are unchecked. About a fifth of the library was added after this comparison: most of its magnets, ordered alloys and semimetals, every crystal of over 24 atoms, and those with Pr, Nd or a noble gas.", "properties": {"valence offset": {"bar": "missed, with a mean error in a change of 0.92 eV, against a bar of 0.35 and 1.76 for predicting no change", "least_change_taken_as_resolved": "0.95 eV"}, "conduction offset": {"bar": "missed, with a mean error in a change of 0.70 eV, against a bar of 0.35 and 1.42 for predicting no change", "least_change_taken_as_resolved": "0.95 eV"}}}, "known_limit": "Our DFT code often warns that a k-mesh, which is shifted off Γ, lacks the crystal's symmetry. For 107 bulk crystals with that warning, the HSE06 gaps were within 0.1 eV of VASP's. Its effect on the slabs is untested.", "warnings": ["Nothing tests how far the two crystals would react in time, or whether this interface could be grown. Other faces, endings or oxygen contents can give very different values."], "caution": "Some of these results are doubtful; see the notes after them.", "substrate": {"formula": "Cu2CdGeTe4", "space_group": "I-42m", "lattice_lengths_A": [6.153, 6.153, 11.938], "face": "(001)", "cells_in_the_ending": 1, "outer_planes_before_relaxing": "Cu, Te₂ at 1.3 Å, CdGe at 3.0 Å (the cut goes through a plane of Cu₂, and leaves it partly filled, with Cu)", "on_the_relaxed_bare_face": "each element's outermost atom lies at a depth of 0.0 Å for Cu, 0.1 Å for Te, 1.6 Å for Cd and 1.8 Å for Ge", "hse06_gap_eV": 0.45, "r2scan_rvv10_gap_without_spin_orbit_coupling_eV": 0.16, "spin_orbit_coupling_included": true, "bare_ionisation_energy_eV": 4.77, "bare_electron_affinity_eV": 4.32}, "film": {"formula": "PbSe", "space_group": "Fm-3m", "lattice_lengths_A": [6.145, 6.145, 6.145], "face": "(100)", "cells_in_the_ending": 1, "outer_planes_before_relaxing": "PbSe, PbSe at 3.1 Å", "on_the_relaxed_bare_face": "each element's outermost atom lies at a depth of 0.0 Å for Se and 0.1 Å for Pb", "note": "The lattice lengths are the unstrained crystal's, and the bare levels the strained film's.", "hse06_gap_eV": 0.15, "r2scan_rvv10_gap_without_spin_orbit_coupling_eV": 0.57, "spin_orbit_coupling_included": true, "bare_ionisation_energy_eV": 4.52, "bare_electron_affinity_eV": 4.37}, "fit": "2 cells of PbSe(100) on 1 of Cu₂CdGeTe₄(001), with [010] along [100], in 37.9 Å² and 64 atoms; the film is strained by +0.1% and +0.1% in the plane and +0.2% along its normal", "values": {"valence_offset_eV": -0.21, "conduction_offset_eV": -0.51, "work_of_separation_J_per_m2": 0.52, "shortest_distance_across_A": 2.42, "interface_dipole_eV": -0.47, "alignment": "a broken gap (type III), with the lower conduction edge in PbSe and the higher valence edge in Cu₂CdGeTe₄"}, "standard_errors": {}, "definitions": {"valence_offset_eV": "The film's valence edge less the substrate's.", "conduction_offset_eV": "The film's conduction edge less the substrate's.", "work_of_separation_J_per_m2": "The energy to part the interface into two relaxed slabs, with the film still strained.", "shortest_distance_across_A": "The shortest distance between an atom of the substrate and one of the film.", "interface_dipole_eV": "How far joining raises the film's levels against the substrate's, from where a common vacuum level puts them."}, "search": ["the learned potential PET-MAD, with D3's dispersion, relaxed 32 placings, and has a work of separation of 0.51 J/m² for this one", "Cu₂CdGeTe₄ ends, before relaxing and in one cell of its face, in Cu, Te₂ at 1.3 Å, CdGe at 3.0 Å (the cut goes through a plane of Cu₂, and leaves it partly filled, with Cu)", "PbSe ends, before relaxing and in one cell of its face, in PbSe, PbSe at 3.1 Å"], "other_endings": [], "bonding": "shortest distance across 2.42 Å (Se–Cu, the film's atom first); contacts within 1.17 times their covalent radii and 0.7 Å of both atoms' shortest: Se–Cu 2.6 per nm² at 2.42 Å", "structure": {"cell_A": [[6.153, 0.0, 0.0], [0.0, 6.153, 0.0], [0.0, 0.0, 60.48]], "symbols": "Cu Te Te Cd Ge Te Te Cu Cu Te Te Cd Ge Te Te Cu Cu Te Te Cd Ge Te Te Cu Cu Te Te Cd Ge Te Te Cu Pb Se Pb Se Pb Se Pb Se Pb Se Pb Se Pb Se Pb Se Pb Se Pb Se Pb Se Pb Se Pb Se Pb Se Pb Se Pb Se", "substrate_atoms": 32, "positions_from_the_learned_potential_A": [[3.08, 0.03, 7.3], [1.26, 4.59, 7.34], [4.93, 1.58, 7.34], [3.07, 3.07, 8.91], [6.15, 6.15, 9.03], [4.67, 4.69, 10.64], [1.47, 1.46, 10.64], [0.0, 3.08, 11.97], [3.08, 0.0, 11.97], [4.53, 1.63, 13.31], [1.63, 4.53, 13.31], [0.0, 0.0, 14.95], [3.08, 3.08, 14.95], [1.63, 1.63, 16.6], [4.53, 4.53, 16.6], [3.08, 0.0, 17.94], [0.0, 3.08, 17.94], [1.45, 4.7, 19.28], [4.7, 1.45, 19.28], [3.08, 3.08, 20.92], [0.0, 0.0, 20.92], [4.7, 4.7, 22.57], [1.45, 1.45, 22.57], [0.0, 3.08, 23.91], [3.08, 0.0, 23.91], [4.53, 1.63, 25.25], [1.61, 4.54, 25.24], [6.12, 6.14, 26.91], [3.04, 3.07, 26.87], [1.8, 1.44, 28.52], [4.49, 4.52, 28.5], [5.94, 2.65, 29.42], [1.95, 5.21, 53.16], [1.96, 2.12, 53.18], [1.96, 2.13, 50.29], [1.96, 5.2, 50.28], [1.96, 5.21, 47.08], [1.96, 2.14, 47.08], [1.96, 2.14, 44.0], [1.96, 5.21, 44.0], [1.96, 5.21, 40.92], [1.96, 2.14, 40.92], [1.96, 2.14, 37.84], [1.96, 5.21, 37.84], [1.93, 5.2, 34.64], [1.97, 2.13, 34.78], [2.0, 2.16, 31.75], [1.89, 5.19, 31.74], [5.03, 2.14, 53.16], [5.04, 5.2, 53.18], [5.04, 5.21, 50.29], [5.04, 2.13, 50.28], [5.03, 2.14, 47.08], [5.03, 5.21, 47.08], [5.03, 5.21, 44.0], [5.03, 2.14, 44.0], [5.03, 2.14, 40.92], [5.03, 5.21, 40.92], [5.03, 5.21, 37.84], [5.03, 2.14, 37.84], [5.07, 2.13, 34.75], [5.01, 5.19, 34.72], [4.99, 5.22, 31.75], [5.1, 2.06, 31.66]], "relaxed_positions_A": [[3.08, 0.03, 7.3], [1.26, 4.59, 7.34], [4.93, 1.58, 7.34], [3.07, 3.07, 8.91], [6.15, 6.15, 9.03], [4.67, 4.69, 10.64], [1.47, 1.46, 10.64], [0.0, 3.08, 11.97], [3.08, 0.0, 11.97], [4.53, 1.63, 13.31], [1.63, 4.53, 13.31], [0.0, 0.0, 14.95], [3.08, 3.08, 14.95], [1.63, 1.63, 16.6], [4.53, 4.53, 16.6], [3.08, 0.0, 17.94], [0.0, 3.08, 17.94], [1.45, 4.7, 19.28], [4.7, 1.45, 19.28], [3.08, 3.08, 20.92], [0.0, 0.0, 20.92], [4.7, 4.7, 22.57], [1.45, 1.45, 22.57], [0.0, 3.08, 23.91], [3.08, 0.0, 23.91], [4.52, 1.63, 25.24], [1.61, 4.54, 25.23], [6.12, 6.14, 26.9], [3.04, 3.07, 26.87], [1.78, 1.46, 28.53], [4.48, 4.52, 28.5], [5.92, 2.65, 29.43], [1.96, 5.19, 53.16], [1.97, 2.1, 53.19], [1.96, 2.11, 50.29], [1.96, 5.18, 50.28], [1.96, 5.19, 47.08], [1.96, 2.12, 47.08], [1.96, 2.12, 44.0], [1.96, 5.19, 44.0], [1.96, 5.19, 40.93], [1.96, 2.12, 40.93], [1.96, 2.12, 37.85], [1.96, 5.19, 37.85], [1.94, 5.21, 34.67], [1.97, 2.12, 34.77], [2.02, 2.18, 31.79], [1.92, 5.18, 31.73], [5.03, 2.12, 53.16], [5.04, 5.18, 53.19], [5.04, 5.19, 50.29], [5.04, 2.11, 50.28], [5.04, 2.12, 47.08], [5.04, 5.19, 47.08], [5.04, 5.19, 44.0], [5.04, 2.12, 44.0], [5.04, 2.12, 40.93], [5.04, 5.19, 40.93], [5.04, 5.19, 37.85], [5.04, 2.12, 37.85], [5.07, 2.14, 34.79], [5.01, 5.18, 34.72], [5.02, 5.24, 31.77], [5.1, 2.08, 31.64]], "largest_force_eV_per_A": 0.067}, "notes_on_the_results": {"warnings": ["Cu₂CdGeTe₄'s bare levels, and so the dipole, are those of its partly filled plane, and may be far from a real surface's. So may the line-up, where the crystals hardly bond.", "Spin–orbit coupling may close or invert PbSe's gap, so its edges may be out by a few tenths of an eV.", "The gap is broken only by edges that were corrected afterwards, with no charge allowed to follow.", "Alone, the slab of Cu₂CdGeTe₄ has rearranged, moving an atom of Cu by 1.3 Å. Its bare levels are that slab's, and the work is measured against it.", "The comparison with measurements had no search of the whole zone, and took every spin–orbit shift from r²SCAN, so it doesn't test how the edges of Cu₂CdGeTe₄ and PbSe are found here."]}, "run_times": ["structure search with the learned potential PET-MAD and D3 (64 atoms): 120 s on 16 vCPUs (AMD EPYC).", "r²SCAN+rVV10 potentials and edges of a bulk crystal in our DFT code, 2 runs (2 to 8 atoms): 4 to 7 s each on 16 vCPUs (AMD EPYC).", "HSE06 band edges of a bulk crystal in our DFT code, 2 runs (2 to 8 atoms): 6 to 37 s each on 16 vCPUs (AMD EPYC).", "r²SCAN+rVV10 relaxation of a slab in our DFT code, 3 runs (32 to 64 atoms): 57 to 171 s each on 16 vCPUs (AMD EPYC, Intel Xeon).", "r²SCAN+rVV10 single point of a slab in our DFT code, 3 runs (32 to 64 atoms): 14 to 170 s each on 16 vCPUs (AMD EPYC, Intel Xeon).", "HSE06 band edges of Cu₂CdGeTe₄, at listed points and over the zone, in our DFT code (8 atoms): 32 s on 16 vCPUs (AMD EPYC).", "HSE06 band edges of Cu₂CdGeTe₄ over the zone, without and with spin–orbit coupling, each started from r²SCAN, in our DFT code (8 atoms): 765 s on 16 vCPUs (Intel Xeon).", "HSE06 band edges of PbSe, at listed points and over the zone, in our DFT code (2 atoms): 9 s on 16 vCPUs (Intel Xeon).", "HSE06 band edges of PbSe over the zone, without and with spin–orbit coupling, each started from r²SCAN, in our DFT code (2 atoms): 41 s on 16 vCPUs (Intel Xeon)."]}